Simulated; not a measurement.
{"material": "Fm-3m RbCl(100) on I4/mmm BaO₂(001)", "family": "junctions of semiconductors and insulators", "design": {"substrate": "BaO2", "film": "RbCl", "fit": 1}, "method": "One abrupt interface between two stoichiometric slabs in vacuum, at 0 K, with the film strained to the substrate. Indices are on the axes of each space group's standard setting. Each crystal was relaxed beforehand in r²SCAN+rVV10 in VASP. The learned potential PET-MAD ranked its faces and endings, and with D3 chose the arrangement, and but for magnetic metals and some other magnets set the film's thinning and inner displacements and each slab's far face, which DFT holds as they are. r²SCAN+rVV10 in our DFT code (PAW, 480 eV, dipole correction) relaxed up to 6 Å on each side of the interface, and the same atoms of each slab alone, for up to three pairs of endings. The values are those of the pair with the highest work of separation less the cost of its two cuts, which is the potential's less what the bare slabs gain in DFT. Band edges are those of the unstrained bulk crystals in HSE06, plus any spin–orbit shift from r²SCAN in VASP, lined up by the atoms' potentials in each slab's middle, and followed to the interface along any field there.", "check_against_measurements": {"summary": "The valence offsets were compared with published measurements on 103 pairs, whatever face was measured, and the conduction offsets on 40, many of them derived from measured gaps. They were 0.91 and 0.93 eV off (root mean square). Half of the valence offsets were within 0.38 eV, but 19 missed by over 1 eV, and the worst by 3.9 eV. Sorted afterwards, those with a face that is said to be made neutral by a partly filled plane, or with a warning of a field, did no better than predicting no change, and those with a gap of over 6 eV were about 1.2 eV off. The work and the dipole are unchecked. About a fifth of the library was added after this comparison: most of its magnets, ordered alloys and semimetals, every crystal of over 24 atoms, and those with Pr, Nd or a noble gas.", "properties": {"valence offset": {"bar": "missed, with a mean error in a change of 0.92 eV, against a bar of 0.35 and 1.76 for predicting no change", "least_change_taken_as_resolved": "0.95 eV"}, "conduction offset": {"bar": "missed, with a mean error in a change of 0.70 eV, against a bar of 0.35 and 1.42 for predicting no change", "least_change_taken_as_resolved": "0.95 eV"}}}, "known_limit": "Our DFT code often warns that a k-mesh, which is shifted off Γ, lacks the crystal's symmetry. For 107 bulk crystals with that warning, the HSE06 gaps were within 0.1 eV of VASP's. Its effect on the slabs is untested.", "warnings": ["Nothing tests how far the two crystals would react in time, or whether this interface could be grown. Other faces, endings or oxygen contents can give very different values."], "substrate": {"formula": "BaO2", "space_group": "I4/mmm", "lattice_lengths_A": [3.79, 3.79, 6.813], "face": "(001)", "cells_in_the_ending": 1, "outer_planes_before_relaxing": "O, Ba at 0.7 Å, O at 1.5 Å", "on_the_relaxed_bare_face": "each element's outermost atom lies at a depth of 0.0 Å for O and 0.8 Å for Ba", "hse06_gap_eV": 3.86, "r2scan_rvv10_gap_without_spin_orbit_coupling_eV": 2.68, "spin_orbit_coupling_included": true, "bare_ionisation_energy_eV": 5.54, "bare_electron_affinity_eV": 1.68}, "film": {"formula": "RbCl", "space_group": "Fm-3m", "lattice_lengths_A": [6.553, 6.553, 6.553], "face": "(100)", "cells_in_the_ending": 1, "outer_planes_before_relaxing": "RbCl, RbCl at 3.3 Å", "on_the_relaxed_bare_face": "each element's outermost atom lies at a depth of 0.0 Å for Cl and 0.0 Å for Rb", "note": "The lattice lengths are the unstrained crystal's, and the bare levels the strained film's.", "hse06_gap_eV": 6.29, "r2scan_rvv10_gap_without_spin_orbit_coupling_eV": 5.52, "spin_orbit_coupling_included": true, "bare_ionisation_energy_eV": 7.03, "bare_electron_affinity_eV": 0.73}, "fit": "5 cells of RbCl(100) on 8 of BaO₂(001), with [031] along [110], in 114.9 Å² and 204 atoms; the film is strained by +3.5% and +3.5% in the plane and −0.7% along its normal", "values": {"valence_offset_eV": -1.6, "conduction_offset_eV": 0.83, "work_of_separation_J_per_m2": 0.3, "shortest_distance_across_A": 2.72, "interface_dipole_eV": -0.12, "alignment": "straddling (type I), with the lower conduction edge in BaO₂ and the higher valence edge in BaO₂"}, "standard_errors": {}, "definitions": {"valence_offset_eV": "The film's valence edge less the substrate's.", "conduction_offset_eV": "The film's conduction edge less the substrate's.", "work_of_separation_J_per_m2": "The energy to part the interface into two relaxed slabs, with the film still strained.", "shortest_distance_across_A": "The shortest distance between an atom of the substrate and one of the film.", "interface_dipole_eV": "How far joining raises the film's levels against the substrate's, from where a common vacuum level puts them."}, "search": ["the learned potential PET-MAD, with D3's dispersion, relaxed 32 placings, and has a work of separation of 0.30 J/m² for this one", "BaO₂ ends, before relaxing and in one cell of its face, in O, Ba at 0.7 Å, O at 1.5 Å", "RbCl ends, before relaxing and in one cell of its face, in RbCl, RbCl at 3.3 Å"], "other_endings": [], "bonding": "shortest distance across 2.72 Å (Rb–O, the film's atom first); contacts within 1.17 times their covalent radii and 0.7 Å of both atoms' shortest: Rb–O 5.2 per nm² at 2.72–3.32 Å, Cl–Ba 2.6 per nm² at 3.34–3.56 Å, Rb–Ba 1.7 per nm² at 3.73–3.83 Å", "structure": {"cell_A": [[7.581, 7.581, 0.0], [-7.581, 7.581, 0.0], [0.0, 0.0, 51.2]], "symbols": "O Ba O O Ba O O Ba O O Ba O O Ba O O Ba O O Ba O O Ba O O Ba O O Ba O O Ba O O Ba O O Ba O O Ba O O Ba O O Ba O O Ba O O Ba O O Ba O O Ba O O Ba O O Ba O O Ba O O Ba O O Ba O O Ba O O Ba O O Ba O O Ba O O Ba O O Ba O O Ba O O Ba O O Ba O O Ba O O Ba O O Ba O O Ba O O Ba O O Ba O O Ba O O Ba O O Ba O O Ba O O Ba O O Ba O O Ba O O Ba O Rb Cl Rb Cl Rb Cl Rb Cl Rb Cl Rb Cl Rb Cl Rb Cl Rb Cl Rb Cl Rb Cl Rb Cl Rb Cl Rb Cl Rb Cl Rb Cl Rb Cl Rb Cl Rb Cl Rb Cl Rb Cl Rb Cl Rb Cl Rb Cl Rb Cl Rb Cl Rb Cl Rb Cl Rb Cl Rb Cl", "substrate_atoms": 144, "positions_from_the_learned_potential_A": [[-0.0, 7.57, 6.85], [-1.9, 5.67, 7.6], [3.78, 11.36, 8.34], [-1.9, 5.69, 10.24], [3.79, 11.36, 10.98], [-1.9, 5.69, 11.72], [-0.0, 7.58, 13.64], [-1.9, 5.69, 14.38], [-3.79, 3.79, 15.13], [-1.9, 5.69, 17.04], [-3.79, 3.79, 17.79], [-1.9, 5.69, 18.53], [-0.0, 7.58, 20.45], [-1.91, 5.7, 21.21], [3.78, 11.37, 21.93], [-1.98, 5.7, 23.89], [3.75, 11.33, 24.52], [-2.0, 5.64, 25.39], [-0.0, 11.36, 6.85], [-1.9, 9.46, 7.6], [-3.8, 7.57, 8.34], [-1.9, 9.48, 10.24], [-3.79, 7.57, 10.98], [-1.9, 9.48, 11.72], [-0.0, 11.37, 13.64], [-1.9, 9.48, 14.38], [-3.79, 7.58, 15.13], [-1.9, 9.48, 17.04], [-3.79, 7.58, 17.79], [-1.9, 9.48, 18.53], [-0.0, 11.37, 20.45], [-1.89, 9.47, 21.23], [-3.79, 7.6, 21.94], [-1.86, 9.5, 23.94], [-3.84, 7.65, 24.7], [-1.86, 9.52, 25.43], [-3.79, 11.36, 6.85], [-5.69, 9.46, 7.6], [-0.01, 15.15, 8.34], [1.89, 1.9, 10.24], [-0.0, 15.16, 10.98], [1.9, 1.9, 11.72], [3.79, 3.79, 13.64], [1.9, 1.9, 14.38], [0.0, 0.0, 15.13], [1.9, 1.9, 17.04], [0.0, 0.0, 17.79], [1.9, 1.9, 18.53], [3.79, 3.79, 20.45], [-5.67, 9.49, 21.19], [0.02, 0.02, 21.92], [1.89, 2.01, 23.84], [0.02, 0.06, 24.44], [1.85, 2.01, 25.33], [3.79, 7.57, 6.85], [1.89, 5.67, 7.6], [-0.01, 3.78, 8.34], [1.89, 5.69, 10.24], [-0.0, 3.78, 10.98], [1.9, 5.69, 11.72], [3.79, 7.58, 13.64], [1.9, 5.69, 14.38], [0.0, 3.79, 15.13], [1.9, 5.69, 17.04], [0.0, 3.79, 17.79], [1.9, 5.69, 18.53], [3.79, 7.58, 20.45], [1.88, 5.68, 21.2], [-0.02, 3.8, 21.93], [1.88, 5.65, 23.85], [-0.08, 3.78, 24.51], [1.89, 5.63, 25.35], [3.79, 11.36, 6.85], [1.89, 9.46, 7.6], [-0.01, 7.57, 8.34], [1.89, 9.48, 10.24], [-0.0, 7.57, 10.98], [1.9, 9.48, 11.72], [3.79, 11.37, 13.64], [1.9, 9.48, 14.38], [0.0, 7.58, 15.13], [1.9, 9.48, 17.04], [0.0, 7.58, 17.79], [1.9, 9.48, 18.53], [3.79, 11.37, 20.45], [1.88, 9.45, 21.2], [-0.01, 7.57, 21.94], [1.91, 9.38, 23.87], [-0.01, 7.52, 24.72], [1.97, 9.38, 25.36], [-3.79, 7.57, 6.85], [1.89, 13.25, 7.6], [-0.01, 11.36, 8.34], [1.89, 13.27, 10.24], [-0.0, 11.36, 10.98], [-5.69, 5.69, 11.72], [-3.79, 7.58, 13.64], [-5.69, 5.69, 14.38], [0.0, 11.37, 15.13], [1.9, 13.27, 17.04], [-0.0, 11.37, 17.79], [-5.69, 5.69, 18.53], [-3.79, 7.58, 20.45], [-5.68, 5.68, 21.19], [0.02, 11.36, 21.94], [-5.67, 5.73, 23.84], [0.09, 11.37, 24.65], [-5.69, 5.74, 25.33], [-0.0, 15.15, 6.85], [-1.9, 13.25, 7.6], [-3.8, 11.36, 8.34], [5.68, 5.69, 10.24], [-3.79, 11.36, 10.98], [5.69, 5.69, 11.72], [7.58, 7.58, 13.64], [5.69, 5.69, 14.38], [3.79, 3.79, 15.13], [5.69, 5.69, 17.04], [3.79, 3.79, 17.79], [5.69, 5.69, 18.53], [7.58, 7.58, 20.45], [-1.88, 13.24, 21.18], [-3.78, 11.38, 21.93], [-1.78, 13.27, 23.81], [3.84, 3.85, 24.62], [-1.78, 13.32, 25.3], [-0.0, 3.78, 6.85], [5.68, 9.46, 7.6], [3.78, 7.57, 8.34], [5.68, 9.48, 10.24], [3.79, 7.57, 10.98], [-1.9, 1.9, 11.72], [-0.0, 3.79, 13.64], [-1.9, 1.9, 14.38], [3.79, 7.58, 15.13], [5.69, 9.48, 17.04], [3.79, 7.58, 17.79], [-1.9, 1.9, 18.53], [-0.0, 3.79, 20.45], [5.68, 9.47, 21.15], [3.79, 7.56, 21.92], [5.63, 9.46, 23.72], [3.83, 7.51, 24.48], [5.65, 9.45, 25.21], [1.41, 11.32, 44.35], [-0.11, 14.35, 44.35], [-0.09, 14.36, 41.11], [1.4, 11.32, 41.12], [1.41, 11.32, 37.85], [-0.1, 14.35, 37.85], [-0.1, 14.35, 34.6], [1.41, 11.32, 34.6], [1.41, 11.33, 31.32], [-0.11, 14.34, 31.31], [-0.17, 14.3, 28.08], [1.29, 11.36, 28.02], [-1.62, 2.22, 44.35], [-3.14, 5.25, 44.35], [-3.13, 5.26, 41.11], [-1.63, 2.22, 41.12], [-1.62, 2.22, 37.85], [-3.14, 5.25, 37.85], [-3.14, 5.25, 34.6], [-1.62, 2.22, 34.6], [-1.61, 2.23, 31.37], [-3.13, 5.27, 31.33], [-3.01, 5.28, 28.09], [-1.52, 2.3, 28.19], [-0.11, 6.77, 44.35], [-1.62, 9.8, 44.35], [-1.61, 9.81, 41.11], [-0.11, 6.77, 41.12], [-0.1, 6.77, 37.85], [-1.62, 9.8, 37.85], [-1.62, 9.8, 34.6], [-0.1, 6.77, 34.6], [-0.09, 6.78, 31.33], [-1.63, 9.81, 31.37], [-1.68, 9.81, 28.17], [-0.05, 6.9, 28.03], [4.44, 5.25, 44.35], [2.93, 8.28, 44.35], [2.94, 8.29, 41.11], [4.44, 5.25, 41.12], [4.44, 5.25, 37.85], [2.93, 8.28, 37.85], [2.93, 8.28, 34.6], [4.44, 5.25, 34.6], [4.42, 5.26, 31.33], [2.92, 8.31, 31.32], [2.89, 8.42, 28.09], [4.33, 5.23, 28.06], [-4.65, 8.29, 44.35], [1.41, 3.74, 44.35], [1.42, 3.75, 41.11], [-4.66, 8.28, 41.12], [-4.65, 8.28, 37.85], [1.41, 3.74, 37.85], [1.41, 3.74, 34.6], [-4.65, 8.28, 34.6], [-4.66, 8.28, 31.32], [1.43, 3.74, 31.31], [1.46, 3.72, 28.05], [-4.56, 8.17, 28.03]], "relaxed_positions_A": [[-0.0, 7.57, 6.85], [-1.9, 5.67, 7.6], [3.78, 11.36, 8.34], [-1.9, 5.69, 10.24], [3.79, 11.36, 10.98], [-1.9, 5.69, 11.72], [0.0, 7.58, 13.64], [-1.9, 5.69, 14.38], [-3.79, 3.79, 15.13], [-1.9, 5.69, 17.04], [-3.79, 3.79, 17.79], [-1.9, 5.69, 18.53], [0.0, 7.58, 20.45], [-1.91, 5.7, 21.21], [3.77, 11.37, 21.93], [-1.98, 5.7, 23.91], [3.75, 11.34, 24.52], [-2.01, 5.64, 25.4], [-0.0, 11.36, 6.85], [-1.9, 9.46, 7.6], [-3.8, 7.57, 8.34], [-1.9, 9.48, 10.24], [-3.79, 7.57, 10.98], [-1.9, 9.48, 11.72], [0.0, 11.37, 13.64], [-1.9, 9.48, 14.38], [-3.79, 7.58, 15.13], [-1.9, 9.48, 17.04], [-3.79, 7.58, 17.79], [-1.9, 9.48, 18.53], [0.0, 11.37, 20.45], [-1.89, 9.47, 21.23], [-3.8, 7.6, 21.94], [-1.87, 9.49, 23.96], [-3.84, 7.65, 24.7], [-1.86, 9.52, 25.44], [-3.79, 11.36, 6.85], [-5.69, 9.46, 7.6], [-0.01, 15.15, 8.34], [1.89, 1.9, 10.24], [-0.0, 15.16, 10.98], [1.9, 1.9, 11.72], [3.79, 3.79, 13.64], [1.9, 1.9, 14.38], [0.0, 0.0, 15.13], [1.9, 1.9, 17.04], [0.0, 0.0, 17.79], [1.9, 1.9, 18.53], [3.79, 3.79, 20.45], [-5.67, 9.49, 21.19], [0.02, 0.02, 21.92], [1.89, 2.01, 23.86], [0.02, 0.06, 24.46], [1.86, 2.01, 25.34], [3.79, 7.57, 6.85], [1.89, 5.67, 7.6], [-0.01, 3.78, 8.34], [1.89, 5.69, 10.24], [-0.0, 3.78, 10.98], [1.9, 5.69, 11.72], [3.79, 7.58, 13.64], [1.9, 5.69, 14.38], [0.0, 3.79, 15.13], [1.9, 5.69, 17.04], [0.0, 3.79, 17.79], [1.9, 5.69, 18.53], [3.79, 7.58, 20.45], [1.89, 5.68, 21.2], [-0.02, 3.8, 21.92], [1.88, 5.65, 23.87], [-0.07, 3.79, 24.52], [1.88, 5.63, 25.36], [3.79, 11.36, 6.85], [1.89, 9.46, 7.6], [-0.01, 7.57, 8.34], [1.89, 9.48, 10.24], [-0.0, 7.57, 10.98], [1.9, 9.48, 11.72], [3.79, 11.37, 13.64], [1.9, 9.48, 14.38], [0.0, 7.58, 15.13], [1.9, 9.48, 17.04], [0.0, 7.58, 17.79], [1.9, 9.48, 18.53], [3.79, 11.37, 20.45], [1.88, 9.46, 21.2], [-0.01, 7.57, 21.94], [1.9, 9.38, 23.89], [-0.01, 7.52, 24.73], [1.97, 9.37, 25.38], [-3.79, 7.57, 6.85], [1.89, 13.25, 7.6], [-0.01, 11.36, 8.34], [1.89, 13.27, 10.24], [-0.0, 11.36, 10.98], [-5.69, 5.69, 11.72], [-3.79, 7.58, 13.64], [-5.69, 5.69, 14.38], [0.0, 11.37, 15.13], [1.9, 13.27, 17.04], [0.0, 11.37, 17.79], [-5.69, 5.69, 18.53], [-3.79, 7.58, 20.45], [-5.68, 5.69, 21.19], [0.02, 11.36, 21.94], [-5.67, 5.74, 23.85], [0.09, 11.37, 24.66], [-5.69, 5.73, 25.34], [-0.0, 15.15, 6.85], [-1.9, 13.25, 7.6], [-3.8, 11.36, 8.34], [5.68, 5.69, 10.24], [-3.79, 11.36, 10.98], [5.69, 5.69, 11.72], [7.58, 7.58, 13.64], [5.69, 5.69, 14.38], [3.79, 3.79, 15.13], [5.69, 5.69, 17.04], [3.79, 3.79, 17.79], [5.69, 5.69, 18.53], [7.58, 7.58, 20.45], [-1.88, 13.25, 21.18], [-3.77, 11.38, 21.93], [-1.77, 13.27, 23.83], [3.84, 3.85, 24.63], [-1.78, 13.31, 25.32], [-0.0, 3.78, 6.85], [5.68, 9.46, 7.6], [3.78, 7.57, 8.34], [5.68, 9.48, 10.24], [3.79, 7.57, 10.98], [-1.9, 1.9, 11.72], [0.0, 3.79, 13.64], [-1.9, 1.9, 14.38], [3.79, 7.58, 15.13], [5.69, 9.48, 17.04], [3.79, 7.58, 17.79], [-1.9, 1.9, 18.53], [0.0, 3.79, 20.45], [5.68, 9.48, 21.15], [3.79, 7.55, 21.92], [5.63, 9.45, 23.74], [3.83, 7.52, 24.49], [5.65, 9.46, 25.23], [1.41, 11.32, 44.31], [-0.11, 14.35, 44.32], [-0.09, 14.36, 41.07], [1.4, 11.32, 41.08], [1.41, 11.32, 37.81], [-0.11, 14.35, 37.81], [-0.11, 14.35, 34.56], [1.41, 11.32, 34.56], [1.4, 11.34, 31.29], [-0.12, 14.34, 31.29], [-0.18, 14.28, 28.06], [1.28, 11.35, 28.02], [-1.62, 2.23, 44.31], [-3.14, 5.26, 44.32], [-3.13, 5.27, 41.07], [-1.63, 2.22, 41.08], [-1.62, 2.23, 37.81], [-3.14, 5.26, 37.81], [-3.14, 5.26, 34.56], [-1.62, 2.23, 34.56], [-1.61, 2.23, 31.34], [-3.13, 5.27, 31.31], [-3.0, 5.28, 28.07], [-1.54, 2.29, 28.18], [-0.11, 6.77, 44.31], [-1.62, 9.81, 44.32], [-1.61, 9.82, 41.07], [-0.11, 6.77, 41.08], [-0.11, 6.77, 37.81], [-1.62, 9.81, 37.81], [-1.62, 9.81, 34.56], [-0.11, 6.77, 34.56], [-0.09, 6.78, 31.29], [-1.63, 9.81, 31.35], [-1.69, 9.8, 28.14], [-0.05, 6.9, 28.02], [4.44, 5.26, 44.31], [2.92, 8.29, 44.32], [2.94, 8.3, 41.07], [4.44, 5.26, 41.08], [4.44, 5.26, 37.81], [2.93, 8.29, 37.81], [2.93, 8.29, 34.56], [4.44, 5.26, 34.56], [4.42, 5.27, 31.3], [2.92, 8.31, 31.3], [2.87, 8.44, 28.06], [4.33, 5.21, 28.06], [-4.66, 8.29, 44.31], [1.41, 3.74, 44.32], [1.42, 3.75, 41.07], [-4.66, 8.29, 41.08], [-4.65, 8.29, 37.81], [1.41, 3.74, 37.81], [1.41, 3.74, 34.56], [-4.65, 8.29, 34.56], [-4.66, 8.28, 31.29], [1.42, 3.74, 31.29], [1.46, 3.7, 28.02], [-4.56, 8.15, 28.02]], "largest_force_eV_per_A": 0.026}, "run_times": ["structure search with the learned potential PET-MAD and D3 (204 atoms): 217 s on 16 vCPUs (Intel Xeon).", "r²SCAN+rVV10 potentials and edges of a bulk crystal in our DFT code, 2 runs (2 to 3 atoms): 4 s each on 16 vCPUs (AMD EPYC, Intel Xeon).", "HSE06 band edges of a bulk crystal in our DFT code, 2 runs (2 to 3 atoms): 5 to 8 s each on 16 vCPUs (AMD EPYC).", "r²SCAN+rVV10 relaxation of a slab in our DFT code, 3 runs (60 to 204 atoms): 23 to 265 s each on 16 vCPUs (AMD EPYC).", "r²SCAN+rVV10 single point of a slab in our DFT code, 3 runs (60 to 204 atoms): 35 to 231 s each on 16 vCPUs (AMD EPYC, Intel Xeon)."]}